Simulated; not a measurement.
{"formula": "Sr2CdO2Br2", "space_group": "C2/m", "property": "Bader charges", "method": {"name": "r²SCAN, with Bader's analysis of the density", "program": "our DFT code", "known_error": "In our tests on over 100 crystals, our DFT code's and VASP's mean charges of an element differed by 0.01 e in the median, and by about 0.3 e at most, in perchlorates, where our DFT code's match a calculation with all the electrons."}, "notes": ["A Bader charge is not an oxidation state: in a salt it's usually smaller, and in an alloy it also counts how the atoms share the space.", "Our own script averages the atoms' charges, and gives any maximum of the density on a bond between two like atoms of a non-metal or metalloid to those atoms.", "The remaining notes are on the crystal's structure and ground state.", "The gap in r²SCAN is typically 20 to 30% too narrow, by our tests."], "values": {"mean_charges_e": {"Sr": 1.6, "Cd": 1.1, "O": -1.35, "Br": -0.8}, "mean_basin_volumes_Å3": {"Sr": 18.8, "Cd": 18.5, "O": 16.4, "Br": 36.9}}, "structure": {"cell": {"a": 12.226, "b": 4.031, "c": 7.83, "beta": 122.52}, "sites": [["Sr", "4i", 0.1966, 0, 0.7682], ["Cd", "2a", 0, 0, 0], ["O", "4i", 0.1857, 0, 0.0699], ["Br", "4i", 0.426, 0, 0.6449]], "relaxed_in": "r²SCAN", "starting_structure": "a guess, made by putting other elements into another crystal's structure, and relaxing or resizing it with learned potentials"}, "ground_state": {"method": "r²SCAN", "program": "our DFT code", "energy_above_hull_meV_per_atom": 0, "magnetic_order": "none"}, "run_times": {"this_property": ["Our DFT code, r²SCAN single point with Bader charges (7 atoms, 240 k-points): 23 s on 4 vCPUs (Intel Xeon)."]}}